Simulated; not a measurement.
{"material": "amorphous As₄₁Ge₁₄Se₄₅", "family": "chalcogenide glasses", "design": {"Ge": 14, "As": 41, "Sb": 0, "Si": 0, "Ga": 0, "chalcogens": {"Se": 100}}, "nominal_atomic_percent": {"As": 41, "Ge": 14, "Se": 45.0}, "method": "One small cell of this glass, which a learned potential quenched from the melt. r²SCAN-D3 in the DFT code relaxed the atoms without spin, in a cell whose volume the potential had set, and HSE06 was run on the result. A gap lies between a cell's highest filled and lowest empty levels at Γ. The gap without tail states leaves about four orbitals per hundred atoms out of each band. The formation energy is from the elements' crystals, with no correction. The quench is many orders of magnitude faster than any real melt's, and the glass has no hydrogen or pores, so a deposited film may be denser or lighter. This composition may crystallise or unmix when it is really melted. In tests r²SCAN-D3 lowered the potential's resting cells by 20 to 75 meV/atom, so the potential's structures are approximate.", "check_against_measurements": "None of these values has been checked against measurements.", "atoms_in_the_cell": {"As": 32, "Ge": 11, "Se": 35}, "shows_crystalline_order": false, "formation_energy_ev_per_atom": -0.058, "r2scan_gap_ev": 1.184, "r2scan_gap_without_tail_states_ev": 1.635, "hse06_gap_ev": 1.658, "hse06_gap_without_tail_states_ev": 2.113, "relaxation": {"converged": true, "steps": 11, "energy_change_ev": -1.032, "largest_force_left_ev_per_angstrom": 0.044}, "structure_from_the_learned_potential": {"cubic_cell_side_angstrom": 13.229, "positions_angstrom": {"As": [[0.593, 11.787, 7.503], [8.942, 1.762, 11.83], [11.826, 1.388, 2.409], [6.847, 4.277, 0.445], [0.248, 5.991, 12.529], [11.04, 0.371, 12.141], [6.39, 11.628, 5.144], [0.608, 1.591, 5.436], [8.864, 7.018, 12.323], [11.119, 10.162, 11.64], [10.214, 9.043, 1.528], [6.653, 10.327, 8.758], [1.612, 7.203, 4.363], [8.42, 0.24, 7.418], [0.751, 7.449, 7.745], [6.189, 13.084, 11.085], [7.168, 0.788, 5.324], [3.476, 5.065, 0.01], [11.484, 11.704, 6.666], [2.489, 7.028, 12.101], [1.914, 12.723, 5.612], [9.21, 3.698, 0.077], [4.707, 11.811, 8.221], [7.394, 0.432, 13.188], [11.773, 11.123, 4.25], [4.213, 7.287, 2.038], [8.919, 9.467, 12.666], [11.777, 8.741, 5.146], [3.982, 3.592, 11.21], [5.592, 2.073, 0.444], [0.889, 9.04, 5.861], [8.114, 11.045, 6.845]], "Ge": [[10.288, 6.736, 10.333], [4.452, 2.521, 4.221], [4.523, 6.741, 9.075], [9.141, 3.114, 2.511], [6.189, 4.697, 11.304], [2.817, 8.507, 8.661], [6.892, 8.617, 3.206], [3.318, 11.652, 10.286], [7.743, 4.731, 4.072], [7.762, 5.507, 7.833], [0.522, 0.556, 8.967]], "Se": [[11.053, 4.473, 10.3], [2.089, 2.764, 3.871], [5.787, 6.585, 7.071], [0.89, 11.508, 3.78], [6.287, 8.032, 0.971], [1.321, 4.416, 0.805], [1.188, 2.451, 7.631], [12.134, 8.217, 10.584], [5.149, 1.651, 6.318], [4.661, 8.614, 4.031], [4.802, 11.43, 12.128], [7.731, 10.879, 3.266], [0.172, 4.688, 10.495], [5.311, 4.727, 3.857], [8.437, 7.096, 4.222], [12.309, 2.03, 0.091], [2.505, 8.485, 0.807], [8.511, 3.913, 6.214], [2.098, 0.438, 10.746], [7.526, 3.844, 9.555], [3.769, 9.946, 6.995], [1.832, 9.829, 10.399], [10.569, 0.676, 6.347], [1.638, 5.741, 6.302], [11.383, 3.606, 3.218], [9.503, 0.706, 2.459], [9.287, 7.309, 8.259], [11.522, 0.853, 9.803], [12.191, 10.026, 0.563], [5.431, 1.031, 2.632], [10.518, 6.734, 0.83], [12.589, 7.219, 3.45], [7.946, 11.631, 10.325], [3.262, 4.702, 9.208], [5.915, 7.061, 10.978]]}}, "structure_relaxed_by_dft": {"cubic_cell_side_angstrom": 13.229, "positions_angstrom": {"As": [[0.372, 11.65, 7.447], [8.974, 1.712, 11.865], [12.086, 1.561, 2.436], [6.929, 4.222, 0.37], [0.331, 5.921, 12.49], [11.077, 0.401, 12.258], [6.327, 11.621, 4.998], [0.627, 1.729, 5.647], [8.883, 6.98, 12.327], [11.163, 10.147, 11.696], [10.29, 8.851, 1.566], [6.618, 10.446, 8.797], [1.343, 7.019, 4.17], [8.156, 0.367, 7.342], [0.933, 7.58, 7.629], [6.358, 12.952, 11.212], [7.178, 0.76, 5.081], [3.587, 5.002, 13.182], [11.197, 11.693, 6.891], [2.572, 6.937, 12.001], [1.585, 12.669, 5.554], [9.292, 3.744, 13.203], [4.75, 12.055, 8.433], [7.516, 0.359, 0.072], [11.363, 11.006, 4.523], [4.026, 7.173, 1.988], [8.973, 9.417, 12.702], [11.823, 8.741, 5.506], [4.002, 3.653, 11.075], [5.699, 2.028, 0.228], [1.026, 9.045, 5.628], [7.947, 11.172, 6.824]], "Ge": [[10.308, 6.723, 10.304], [4.433, 2.573, 4.058], [4.651, 6.854, 9.02], [9.439, 3.313, 2.424], [6.224, 4.683, 11.261], [2.99, 8.611, 8.531], [6.68, 8.474, 3.253], [3.37, 11.649, 10.458], [7.814, 4.663, 4.047], [7.781, 5.577, 7.795], [0.447, 0.308, 9.086]], "Se": [[11.145, 4.471, 10.159], [2.06, 3.01, 4.123], [5.859, 6.695, 6.991], [0.304, 11.749, 3.747], [6.218, 7.785, 1.064], [1.441, 4.382, 0.797], [1.412, 2.155, 7.891], [12.049, 8.345, 10.376], [5.081, 1.473, 6.043], [4.404, 8.574, 3.991], [4.865, 11.399, 12.285], [7.765, 10.595, 3.336], [0.254, 4.832, 10.334], [5.402, 4.73, 3.828], [8.305, 7.039, 4.293], [12.41, 2.104, 0.057], [2.574, 8.506, 0.627], [8.611, 3.962, 6.201], [1.813, 0.14, 11.031], [7.758, 3.953, 9.57], [3.861, 10.308, 7.053], [1.993, 9.746, 10.352], [10.477, 0.729, 6.585], [1.604, 5.738, 6.222], [11.647, 3.831, 3.184], [9.738, 0.916, 2.617], [9.258, 7.371, 8.251], [11.467, 0.878, 9.886], [12.235, 9.877, 0.627], [5.12, 1.041, 2.373], [10.453, 6.532, 0.866], [12.197, 7.217, 3.658], [8.137, 11.621, 10.274], [3.376, 4.834, 9.099], [5.947, 7.053, 10.991]]}}, "run_times": ["a learned potential's quench at 0.5 K/ps in LAMMPS, 4 melts to a run, 4 runs (400 atoms): 6,891 to 6,949 s each on 4 vCPUs (AMD EPYC).", "a learned potential's quench of 6 small cells in LAMMPS (78 atoms): 164 s on 4 vCPUs (AMD EPYC).", "r²SCAN-D3 relaxation, 6 runs (78 to 79 atoms): 145 to 352 s each on 16 vCPUs (AMD EPYC, Intel Xeon).", "r²SCAN-D3 single point, 6 runs (78 to 79 atoms): 10 to 34 s each on 16 vCPUs (AMD EPYC, Intel Xeon).", "HSE06 single point, 6 runs (78 to 79 atoms): 29 to 44 s each on 16 vCPUs (AMD EPYC)."]}